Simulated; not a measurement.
{"material": "Pa-3 PdAs₂(100) on P-4m2 InGaAs₂(100) [zincblende (110)]", "family": "metals on semiconductors and insulators", "design": {"substrate": "InGaAs2", "film": "PdAs2", "fit": 1}, "method": "One abrupt interface between two stoichiometric slabs in vacuum, at 0 K, with the film strained to the substrate. Indices are on the axes of each space group's standard setting. Each crystal was relaxed beforehand in r²SCAN+rVV10 in VASP. The learned potential PET-MAD ranked its faces and endings, and with D3 chose the arrangement, and but for magnetic metals and some other magnets set the film's thinning and inner displacements and each slab's far face, which DFT holds as they are. r²SCAN+rVV10 in our DFT code (PAW, 480 eV, dipole correction) relaxed up to 6 Å on each side of the interface, and the same atoms of each slab alone, for up to three pairs of endings. The values are those of the pair with the highest work of separation less the cost of its two cuts, which is the potential's less what the bare slabs gain in DFT. Band edges are those of the unstrained bulk crystals in HSE06, plus any spin–orbit shift from r²SCAN in VASP, lined up by the atoms' potentials in each slab's middle, and followed to the interface along any field there.", "check_against_measurements": {"summary": "The barriers were compared with published measurements on 249 pairs, whatever face was measured and with a pair's two barriers related by its measured gap, and were 0.45 eV off for electrons and 0.53 for holes (root mean square), with the largest misses on wide gaps. Their differences between two substrates under one metal beat predicting none, though for electrons only narrowly without the gaps of over 5 eV, but those between two metals on one substrate didn't: they were 0.44 eV off against 0.38, though 70% of those measured at 0.2 eV or more had the right sign. The works were compared with those of 62 pairs, mostly from liquid drops on ceramics or glass and then raised by 28% (the median by which the solid metals' calculated surface energies exceed their liquids' measured surface tensions), and were 0.76 J/m² too high on average, most of all on nitrides, SiC and diamond, and their differences were worse than predicting none (1.04 against 0.54 J/m²). The dipole is unchecked. Where two metals' barriers were calculated to differ by 0.65 eV or more, the measured difference was typically a third of that, so a ranking of metals is the calculation's, and may not hold in real contacts. The 25 electron barriers that were calculated at 0.6 eV or less, with 1.5 eV or more for holes, were 0.5 eV too low on average. About a fifth of the library was added after this comparison: most of its magnets, ordered alloys and semimetals, every crystal of over 24 atoms, and those with Pr, Nd or a noble gas. Eleven electron barriers with those metals, seven of them Cr's, were then 0.77 eV off, or 0.43 without Cr on BN, which was 2.2 eV too low. Three more were stopped unfinished.", "properties": {"electron barrier": {"bar": "missed, with an error in a change of substrate of 0.63 eV, against a bar of 0.40 and 1.31 for predicting no change", "least_change_taken_as_resolved": "0.65 eV"}, "hole barrier": {"bar": "missed, with an error in a change of substrate of 0.80 eV, against a bar of 0.40 and 1.71 for predicting no change", "least_change_taken_as_resolved": "0.8 eV"}}, "failed": {"a barrier's change between two metals on one substrate": "an error of 0.44 eV, against a bar of 0.40 and 0.38 for predicting no change", "work of separation": "an error in a change of 1.04 J/m², against a bar of 0.45 and 0.54 for predicting no change"}}, "known_limit": "Against measurements of liquid metals on crystals with a gap, this method's works of separation did worse than predicting no change. They are those of ideal, clean faces, and can be many times the measured ones, above all on diamond, SiC and nitrides.", "warnings": ["Under this face, InGaAs₂'s ordered cell has planes with unlike shares of In and Ga, where a random alloy's are alike. So its bare levels and the values belong to this ordering and ending, and needn't be the alloy's.", "InGaAs₂ is a small ordered cell, which stands for a crystal whose mixed atoms are usually disordered. Its gap and band edges may differ from a random one's by a few tenths of an eV.", "Nothing tests how far the two crystals would react in time, or whether this interface could be grown. Other faces, endings or oxygen contents can give very different values."], "caution": "Some of these results are doubtful; see the notes after them.", "substrate": {"formula": "InGaAs2", "space_group": "P-4m2", "lattice_lengths_A": [4.129, 4.129, 5.929], "face": "(100)", "cells_in_the_ending": 1, "outer_planes_before_relaxing": "GaAs, InAs at 2.1 Å", "on_the_relaxed_bare_face": "each element's outermost atom lies at a depth of 0.0 Å for As, 0.8 Å for Ga and 2.2 Å for In", "hse06_gap_eV": 0.56, "r2scan_rvv10_gap_without_spin_orbit_coupling_eV": 0.33, "spin_orbit_coupling_included": true, "bare_ionisation_energy_eV": 5.18, "bare_electron_affinity_eV": 4.62}, "film": {"formula": "PdAs2", "space_group": "Pa-3", "lattice_lengths_A": [6.01, 6.01, 6.01], "face": "(100)", "cells_in_the_ending": 1, "outer_planes_before_relaxing": "As₂, Pd₂ at 0.7 Å, As₂ at 1.4 Å", "on_the_relaxed_bare_face": "each element's outermost atom lies at a depth of 0.0 Å for As and 0.8 Å for Pd", "note": "The lattice lengths are the unstrained crystal's, and the bare levels the strained film's.", "bare_work_function_eV": 5.13}, "fit": "2 cells of PdAs₂(100) on 3 of InGaAs₂(100), with [010] along [001], in 73.4 Å² and 120 atoms; the film is strained by +3.0% and −1.4% in the plane and −0.2% along its normal", "values": {"electron_barrier_eV": 0.2, "hole_barrier_eV": 0.35, "work_of_separation_J_per_m2": 1.14, "shortest_distance_across_A": 2.48, "interface_dipole_eV": 0.31}, "standard_errors": {"electron_barrier_eV": 0.2, "hole_barrier_eV": 0.2, "interface_dipole_eV": 0.24, "shortest_distance_across_A": 0.01}, "definitions": {"electron_barrier_eV": "The substrate's conduction edge less the Fermi level.", "hole_barrier_eV": "The Fermi level less the substrate's valence edge.", "work_of_separation_J_per_m2": "The energy to part the interface into two relaxed slabs, with the film still strained.", "shortest_distance_across_A": "The shortest distance between an atom of the substrate and one of the film.", "interface_dipole_eV": "How far joining raises the film's levels against the substrate's, from where a common vacuum level puts them.", "standard_errors": "Rough allowances for tied endings, a field in a slab, charge in r²SCAN's bands or a semimetal's gap on the k-mesh. They aren't statistical, and leave out the method's own error."}, "search": ["the learned potential PET-MAD, with D3's dispersion, relaxed 32 placings of 2 pairs of endings, and has a work of separation of 1.17 J/m² for this one", "InGaAs₂ ends, before relaxing and in one cell of its face, in GaAs, InAs at 2.1 Å", "PdAs₂ ends, before relaxing and in one cell of its face, in As₂, Pd₂ at 0.7 Å, As₂ at 1.4 Å", "InGaAs₂'s indices are on its ordered cell's axes, and its (100) is the (110) face of its parent zincblende"], "other_endings": ["in the same DFT with InGaAs₂ ending in InAs, GaAs at 2.1 Å, which ranks 0.01 J/m² behind: electron barrier 0.17 eV, hole barrier 0.39 eV, dipole +0.59 eV and work of separation 1.14 J/m², with a bare ionisation energy of 4.94 eV for InGaAs₂ and As–As nearest across (its joined cell's furthest atom, of In, moved 0.38 Å; less sure, for charge in r²SCAN's own bands)", "another pair of endings ties with the first, in this ranking or in the potential's alone, so its values could have come first"], "bonding": "shortest distance across 2.48 Å (As–As, the film's atom first); contacts within 1.17 times their covalent radii and 0.7 Å of both atoms' shortest: As–As 1.4 per nm² at 2.48 Å, As–Ga 2.7 per nm² at 2.49–2.57 Å, Pd–Ga 1.4 per nm² at 2.50 Å, Pd–As 2.7 per nm² at 2.55–2.68 Å", "structure": {"cell_A": [[0.0, 5.929, 0.0], [-12.386, 0.0, 0.0], [0.0, 0.0, 48.0]], "symbols": "In As Ga As In As Ga As In As Ga As In As Ga As In As Ga As In As Ga As In As Ga As In As Ga As In As Ga As In As Ga As In As Ga As In As Ga As In As Ga As In As Ga As In As Ga As In As Ga As In As Ga As In As Ga As As As Pd Pd As As As As Pd Pd As As As As Pd Pd As As As As Pd Pd As As As As Pd Pd As As As As Pd Pd As As As As Pd Pd As As As As Pd Pd As As", "substrate_atoms": 72, "positions_from_the_learned_potential_A": [[-8.26, 5.51, 7.15], [-6.2, 4.1, 6.51], [-6.19, 2.98, 8.71], [-8.26, 1.6, 8.76], [-8.26, 5.92, 10.85], [-6.19, 4.31, 10.83], [-6.19, 2.96, 12.9], [-8.26, 1.6, 12.9], [-8.26, 0.0, 14.96], [-6.19, 4.33, 14.96], [-6.19, 2.96, 17.03], [-8.26, 1.6, 17.03], [-8.26, 0.0, 19.09], [-6.19, 4.33, 19.09], [-6.19, 2.96, 21.16], [-8.26, 1.6, 21.16], [-8.26, 0.0, 23.22], [-6.19, 4.33, 23.22], [-6.19, 2.97, 25.31], [-8.24, 1.58, 25.32], [-8.23, 5.86, 27.38], [-6.2, 4.22, 27.45], [-6.29, 2.82, 29.56], [-8.39, 1.4, 29.53], [-4.13, 5.51, 7.15], [-2.07, 4.1, 6.51], [-2.06, 2.98, 8.71], [-4.13, 1.6, 8.76], [-4.13, 5.92, 10.85], [-2.06, 4.31, 10.83], [-2.06, 2.96, 12.9], [-4.13, 1.6, 12.9], [-4.13, 0.0, 14.96], [-2.06, 4.33, 14.96], [-2.06, 2.96, 17.03], [-4.13, 1.6, 17.03], [-4.13, 0.0, 19.09], [-2.06, 4.33, 19.09], [-2.06, 2.96, 21.16], [-4.13, 1.6, 21.16], [-4.13, 0.0, 23.22], [-2.06, 4.33, 23.22], [-2.08, 2.95, 25.25], [-4.14, 1.57, 25.34], [-4.17, 5.87, 27.42], [-2.03, 4.39, 27.25], [-2.17, 3.07, 29.26], [-4.09, 1.54, 29.5], [-0.01, 5.51, 7.15], [-10.33, 4.1, 6.51], [-10.32, 2.98, 8.71], [-12.39, 1.6, 8.76], [-12.38, 5.92, 10.85], [-10.32, 4.31, 10.83], [-10.32, 2.96, 12.9], [0.0, 1.6, 12.9], [0.0, 0.0, 14.96], [-10.32, 4.33, 14.96], [-10.32, 2.96, 17.03], [0.0, 1.6, 17.03], [0.0, 0.0, 19.09], [-10.32, 4.33, 19.09], [-10.32, 2.96, 21.16], [0.0, 1.6, 21.16], [0.0, 0.0, 23.22], [-10.32, 4.33, 23.22], [-10.31, 2.93, 25.23], [-0.01, 1.62, 25.26], [-12.37, 0.09, 27.36], [-10.35, 4.39, 27.2], [-10.08, 3.1, 29.21], [-12.32, 1.81, 29.39], [-8.65, 1.53, 41.49], [-11.74, 3.0, 41.49], [-9.51, 3.71, 40.77], [-0.22, 0.83, 40.77], [-10.24, 0.12, 40.32], [-7.14, 4.42, 40.32], [-7.26, 1.47, 38.54], [-10.35, 3.06, 38.54], [-0.32, 3.76, 37.88], [-9.61, 0.77, 37.89], [-11.95, 0.1, 37.21], [-8.86, 4.43, 37.21], [-8.86, 1.47, 35.57], [-11.95, 3.08, 35.58], [-9.59, 3.76, 34.9], [-0.31, 0.8, 34.89], [-10.32, 0.12, 34.18], [-7.25, 4.43, 34.21], [-7.19, 1.39, 32.55], [-10.34, 3.08, 32.58], [-0.33, 3.81, 31.96], [-9.54, 0.78, 31.86], [-11.93, 0.24, 31.26], [-8.95, 4.4, 31.14], [-2.45, 1.53, 41.49], [-5.55, 3.0, 41.49], [-3.32, 3.71, 40.77], [-6.42, 0.83, 40.77], [-4.04, 0.12, 40.32], [-0.95, 4.42, 40.32], [-1.06, 1.47, 38.54], [-4.16, 3.06, 38.54], [-6.51, 3.76, 37.88], [-3.42, 0.77, 37.89], [-5.75, 0.1, 37.21], [-2.66, 4.43, 37.21], [-2.68, 1.46, 35.58], [-5.78, 3.08, 35.58], [-3.43, 3.74, 34.89], [-6.5, 0.78, 34.91], [-4.15, 0.11, 34.2], [-1.07, 4.44, 34.26], [-1.08, 1.53, 32.61], [-4.18, 3.07, 32.54], [-6.56, 3.72, 31.88], [-3.5, 0.77, 31.87], [-5.77, 5.91, 31.16], [-2.61, 4.45, 31.27]], "relaxed_positions_A": [[-8.26, 5.51, 7.15], [-6.2, 4.1, 6.51], [-6.19, 2.98, 8.71], [-8.26, 1.6, 8.76], [-8.26, 5.92, 10.85], [-6.19, 4.31, 10.83], [-6.19, 2.96, 12.9], [-8.26, 1.6, 12.9], [-8.26, 0.0, 14.96], [-6.19, 4.33, 14.96], [-6.19, 2.96, 17.03], [-8.26, 1.6, 17.03], [-8.26, 0.0, 19.09], [-6.19, 4.33, 19.09], [-6.19, 2.96, 21.16], [-8.26, 1.6, 21.16], [-8.26, 0.0, 23.22], [-6.19, 4.33, 23.22], [-6.17, 2.97, 25.31], [-8.23, 1.59, 25.32], [-8.21, 5.86, 27.37], [-6.19, 4.2, 27.46], [-6.28, 2.79, 29.58], [-8.39, 1.37, 29.53], [-4.13, 5.51, 7.15], [-2.07, 4.1, 6.51], [-2.06, 2.98, 8.71], [-4.13, 1.6, 8.76], [-4.13, 5.92, 10.85], [-2.06, 4.31, 10.83], [-2.06, 2.96, 12.9], [-4.13, 1.6, 12.9], [-4.13, 0.0, 14.96], [-2.06, 4.33, 14.96], [-2.06, 2.96, 17.03], [-4.13, 1.6, 17.03], [-4.13, 0.0, 19.09], [-2.06, 4.33, 19.09], [-2.06, 2.96, 21.16], [-4.13, 1.6, 21.16], [-4.13, 0.0, 23.22], [-2.06, 4.33, 23.22], [-2.08, 2.96, 25.26], [-4.13, 1.56, 25.35], [-4.17, 5.88, 27.46], [-2.01, 4.42, 27.24], [-2.12, 3.09, 29.27], [-4.03, 1.58, 29.52], [-0.01, 5.51, 7.15], [-10.33, 4.1, 6.51], [-10.32, 2.98, 8.71], [-12.39, 1.6, 8.76], [-12.38, 5.92, 10.85], [-10.32, 4.31, 10.83], [-10.32, 2.96, 12.9], [0.0, 1.6, 12.9], [0.0, 0.0, 14.96], [-10.32, 4.33, 14.96], [-10.32, 2.96, 17.03], [0.0, 1.6, 17.03], [0.0, 0.0, 19.09], [-10.32, 4.33, 19.09], [-10.32, 2.96, 21.16], [0.0, 1.6, 21.16], [0.0, 0.0, 23.22], [-10.32, 4.33, 23.22], [-10.31, 2.93, 25.23], [-0.0, 1.63, 25.25], [-12.36, 0.12, 27.36], [-10.35, 4.39, 27.2], [-10.05, 3.1, 29.23], [-12.28, 1.83, 29.38], [-8.63, 1.53, 41.48], [-11.73, 3.0, 41.48], [-9.5, 3.71, 40.76], [-0.21, 0.83, 40.76], [-10.22, 0.12, 40.31], [-7.13, 4.42, 40.31], [-7.24, 1.47, 38.53], [-10.34, 3.06, 38.53], [-0.31, 3.76, 37.87], [-9.6, 0.77, 37.88], [-11.94, 0.1, 37.2], [-8.84, 4.43, 37.2], [-8.86, 1.45, 35.56], [-11.97, 3.08, 35.56], [-9.61, 3.74, 34.91], [-0.33, 0.8, 34.89], [-10.33, 0.11, 34.18], [-7.29, 4.43, 34.21], [-7.2, 1.38, 32.57], [-10.33, 3.08, 32.57], [-0.33, 3.81, 32.0], [-9.54, 0.77, 31.87], [-11.9, 0.25, 31.24], [-8.92, 4.4, 31.14], [-2.44, 1.53, 41.48], [-5.54, 3.0, 41.48], [-3.3, 3.71, 40.76], [-6.4, 0.83, 40.76], [-4.03, 0.12, 40.31], [-0.93, 4.42, 40.31], [-1.05, 1.47, 38.53], [-4.15, 3.06, 38.53], [-6.5, 3.76, 37.87], [-3.4, 0.77, 37.88], [-5.74, 0.1, 37.2], [-2.65, 4.43, 37.2], [-2.7, 1.44, 35.56], [-5.8, 3.09, 35.57], [-3.46, 3.74, 34.89], [-6.52, 0.78, 34.92], [-4.19, 0.1, 34.21], [-1.11, 4.43, 34.26], [-1.08, 1.52, 32.61], [-4.2, 3.07, 32.54], [-6.56, 3.7, 31.89], [-3.53, 0.77, 31.89], [-5.81, 5.9, 31.16], [-2.6, 4.47, 31.29]], "largest_force_eV_per_A": 0.012}, "notes_on_the_results": {"warnings": ["The Fermi level has reached r²SCAN's own conduction band, whose carriers hold it back, so the barriers are less sure. The edges are read just behind the relaxed atoms."]}, "run_times": ["structure search with the learned potential PET-MAD and D3 (120 atoms): 159 s on 16 vCPUs (AMD EPYC).", "r²SCAN+rVV10 potentials and edges of a bulk crystal in our DFT code (4 atoms): 6 s on 16 vCPUs (AMD EPYC).", "HSE06 band edges of a bulk crystal in our DFT code (4 atoms): 7 s on 16 vCPUs (AMD EPYC).", "r²SCAN+rVV10 relaxation of a slab in our DFT code, 5 runs (48 to 120 atoms): 69 to 829 s each on 16 vCPUs (AMD EPYC).", "r²SCAN+rVV10 single point of a slab in our DFT code, 5 runs (48 to 120 atoms): 63 to 564 s each on 16 vCPUs (AMD EPYC, Intel Xeon)."]}